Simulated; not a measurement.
{"reaction": "BCl3 + Si2H6 → BHCl2 + SiH3SiH2Cl", "what": "Exchange of ligands in the gas: Cl on B changes places with H on the Si of Si2H6.", "about": "One reaction of two uncharged molecules in the gas. The first is a precursor for atomic layer or chemical vapour deposition, a fragment of one or the product of its earlier exchanges, and the other a co-reactant, etchant, by-product or radical that it may meet. Such reactions run where doses overlap, and are only analogues of those on a surface. The reaction was listed by rule, so the same pair may react faster in another way, and its molecules may never have been made. Each is taken as a monomer, though some, such as BH3 and many of Al's, dimerise. Formulas show which atoms are joined, and no multiple bonds.", "method": {"program": "PySCF 2.15.1, in Gaussian basis sets with density fitting. Elements beyond Kr have scalar-relativistic core potentials, and lighter ones no relativity.", "search": "The learned potential OrbMol-v2 searched each molecule's shapes, conformers and spins. It sought the path from random guesses with the bonds half made, and by drawing the free molecules together, and followed each saddle down on both sides. Isomers of one complex are taken to interconvert freely.", "structures": "The lowest few forms of each molecule and the lowest path's saddles were relaxed in ωB97X-D3(BJ), in def2-TZVP with def2-SVP on C and H. So were that path's intermediates, and the reactants' complex and the deepest one where the potential binds them by over 34 kJ/mol, in one whole spin. That functional also gave the harmonic vibrations (by finite differences), the dipoles, the Mayer bond orders and the Hirshfeld charges, whose free atoms are spherical, spin-restricted Hartree–Fock ones.", "energies": "Single points on those structures in def2-TZVPD, with no counterpoise correction. ωB97M-V is the main method, and each molecule has the spin that is lowest in it. Open shells are unrestricted, and so is a singlet saddle, pair's complex or molecule with a partly filled d shell, where ωB97X-D3(BJ) finds that lower. Those states were tested for stability only in that functional, from which the others start. The d⁰ molecules of Cr, Ru and Os were tested too, unless a doubt says otherwise, but are taken as open shells only where all four functionals prefer that by 8 kJ/mol or more, since exact exchange favours it. Other singlet molecules are restricted and untested. r²SCAN has no exact exchange, and usually puts barriers too low. Spin–orbit coupling is left out, but for the levels of free O, OH and halogen atoms, which are from separate first-order PBE0 runs in our DFT code.", "CCSD(T)": "On restricted Hartree–Fock orbitals with a frozen core, in def2-TZVPP, plus MP2's change on going to def2-QZVPP. It isn't extrapolated to a complete basis. Transition metals' outer s and p shells, and the d shells of Ga to Br and In to I, are correlated in these valence bases with no counterpoise correction, which overbinds their saddles and complexes (by up to 26 kJ/mol, or 39%, in a few tests in MP2).", "thermal_terms": "Ideal gases at 1 bar, of rigid rotors with unscaled harmonic vibrations, each in one conformer. The entropy of modes under about 100 cm⁻¹ is damped by Grimme's formula. All the methods share these terms.", "rates": "Transition-state theory from the free reactants over each saddle, with Eckart's tunnelling. That is in series with their meeting, as hard spheres 5 Å across, and with the products' parting, by detailed balance with such a meeting (or for a single product, with its falling apart at kT/h). They're forward rates, in the limit of high pressure, with any complex in a steady state. An error of 10 kJ/mol changes one eightfold at 300 °C. The shared entropies' error can be tenfold too, and isn't in the spread."}, "known_errors": ["Against measurements on small molecules, ωB97M-V missed three of our five marks. Its reaction enthalpies are off by 7 kJ/mol on average (8%) in 27 cases with no transition metal, which passed, and by 20 (24%) in 14 with one, which missed. Its 16 rates of abstraction are off threefold on average, which passed. Its 12 other rates are off twentyfold, and their changes between like cases by 106%, which missed. The worst are its only two of transition metals: Ti(NMe2)4 with NH3 is ten million times too slow, for no known reason, and Fe(CO)4 with H2, which changes spin, 20,000 times too fast. Its 20 activation energies are off by 7 kJ/mol (42%), which missed. In that order CCSD(T), which lacks that Ti case, is off by 6%, 16%, elevenfold, eightfold and 21%. Four more cases have no calculated rate. Nearly all the rates are of silanes and germanes, and none is of Mo, W, Ru, Rh or Ir, nor of an exchange between centres, a silylation, an addition to an oxo or a transfer of O.", "In 47 random cases with a rate, most of them small, a separate search from other random starts gave one over ten times higher in 1 (2%), by 300,000 times, and over ten times lower in 2.", "DFT refines only the potential's lowest saddle for a stage, unless that fails. "], "molecules": {"BCl3": {"spin": "singlet", "reacting_bonds": ["B–Cl 1.74 Å, order 1.33"], "charges_e": ["B +0.16"], "dipole_D": 0.0, "symmetry_number": 6}, "Si2H6": {"spin": "singlet", "reacting_bonds": ["Si–H 1.49 Å, order 0.95"], "charges_e": ["Si +0.20"], "dipole_D": 0.0, "symmetry_number": 6}, "BHCl2": {"spin": "singlet", "reacting_bonds": ["B–H 1.19 Å, order 0.98"], "charges_e": ["B +0.16"], "dipole_D": 0.52, "symmetry_number": 2}, "SiH3SiH2Cl": {"spin": "singlet", "reacting_bonds": ["Si–Cl 2.06 Å, order 1.11"], "charges_e": ["Si +0.25"], "dipole_D": 1.44, "symmetry_number": 1}}, "reaction_enthalpy_at_298_K_kJ_mol": {"ωB97M-V": -12.2, "PW6B95-D3(BJ)": -12.1, "PBE0-D3(BJ)": -9.8, "r²SCAN-D4": -8.4, "CCSD(T)": -12.5, "range": "4.1 kJ/mol, 37% of their mean size", "signs": "agree"}, "of_which_zero_point_kJ_mol": 4.4, "reaction_entropy_at_298_K_J_mol_K": 26.0, "ωB97M-V_reaction_free_energy_at_1_bar_kJ_mol": {"100 °C": -21.7, "200 °C": -23.9, "300 °C": -26.1, "400 °C": -28.2}, "paths": [{"whole_spin": "singlet", "tries": 192, "path": "The lowest found. A lower one may exist.", "stages": [{"saddle_between": "the reactants' complex and the products' complex, by descents in DFT", "imaginary_mode_cm-1": "234i", "enthalpy_over_the_free_reactants_at_298_K_kJ_mol": {"ωB97M-V": 92.7, "PW6B95-D3(BJ)": 86.9, "PBE0-D3(BJ)": 82.5, "r²SCAN-D4": 91.3, "CCSD(T)": 101.8, "range": "19.3 kJ/mol, 21% of their mean size", "signs": "agree"}, "of_which_zero_point_kJ_mol": 8.8, "entropy_at_298_K_J_mol_K": -151.9, "parting": ["B–Cl 1.95 Å, order 0.80", "Si–H 1.85 Å, order 0.32"], "forming": ["B–H 1.25 Å, order 0.64", "Si–Cl 2.39 Å, order 0.55"], "other_bonds_between_the_two": ["B–Si 2.50 Å, order 0.17"], "charge_on_the_first_reactants_atoms_e": -0.16, "structure_Å": "Cl 0.00 0.00 0.00; B 1.39 -0.36 1.06; Cl 1.05 -1.05 2.69; Cl 2.68 -1.52 0.16; Si 3.80 0.06 1.55; H 4.34 0.86 0.44; H 3.48 0.94 2.70; H 2.09 0.66 1.18; Si 5.13 -1.68 2.35; H 4.28 -2.60 3.14; H 6.20 -1.11 3.21; H 5.73 -2.40 1.19"}]}], "rates": {"°C": [100, 200, 300, 400], "log10_rate_constant_cm3_per_molecule_and_s": {"ωB97M-V": [-27.4, -24.5, -22.6, -21.3], "PW6B95-D3(BJ)": [-26.6, -23.9, -22.1, -20.9], "PBE0-D3(BJ)": [-26.0, -23.4, -21.7, -20.5], "r²SCAN-D4": [-27.2, -24.4, -22.5, -21.2], "CCSD(T)": [-28.7, -25.5, -23.5, -22.0], "range": [2.7, 2.1, 1.8, 1.5]}, "ωB97M-V_log10_chance_per_collision": [-17.9, -15.1, -13.3, -12.0], "ωB97M-V_limited_at_300_°C_by": "a saddle", "ωB97M-V_tunnelling_factor_at_the_highest_saddle": [1.0, 1.0, 1.0, 1.0]}, "run_times": ["search over shapes, conformers and spins, with the learned potential OrbMol-v2, 4 runs (4 to 8 atoms): 9 to 16 s each on 4 vCPUs (AMD EPYC, Intel Xeon).", "ωB97X-D3(BJ) relaxations and vibrations, and single points in four functionals, in PySCF, 4 runs (4 to 8 atoms): 44 to 114 s each on 4 vCPUs (AMD EPYC, Intel Xeon).", "search for a reaction's path, with the learned potential OrbMol-v2, 2 runs (12 atoms): 214 to 354 s each on 16 vCPUs (AMD EPYC, Intel Xeon).", "ωB97X-D3(BJ) saddle search and vibrations, and single points in four functionals, in PySCF (12 atoms): 1,143 s on 8 vCPUs (Intel Xeon).", "CCSD(T) in a triple-zeta basis, and MP2 in that and a quadruple-zeta one, in PySCF (12 atoms): 661 s on 16 vCPUs (Intel Xeon).", "CCSD(T) in a triple-zeta basis, and MP2 in that and a quadruple-zeta one, in PySCF, 4 runs (4 to 8 atoms): 35 to 179 s each on 4 vCPUs (AMD EPYC)."]}